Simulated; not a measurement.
{"property": "local vibrational modes of a defect", "host": "zircon, ZrSiO₄", "formula": "ZrSiO4", "defect": "Al on a site of Si paired with N on a site of O", "symbol": "Al_Si–N_O", "charge": "+3", "space_group_of_the_host": "I4_1/amd", "series": ["Local modes of N on a site of O paired with another defect, in zircon, ZrSiO₄", "Local modes of Al_Si–N_O in zircon, ZrSiO₄, by charge", "Local modes of Al_Si–N_O(+3) across hosts"], "method": "Every value is calculated by DFT, and not measured, in the plane-wave PAW program VASP 6.6.1, and is in the meta-GGA r²SCAN unless it's under another method's name. The cell has 96 sites, on the lattice of r²SCAN in our DFT code, with one mean-value k-point, a cutoff of 500 eV and the PAW files Al, N_GW_new, O_GW_new, Si and Zr_sv_GW. Its charge has a uniform background, and its forces no correction for that. Each run began with a rough one in PBEsol, from neutral atoms, whose mismatch in charge can set off a BRMIX warning there. The form and spin that it starts from were the lowest at this charge in HSE06, in a search of many sites, shapes and spins in our DFT code, on an earlier build, in which this charge is stable for some Fermi levels. That leaves out states whose carrier spreads into the host's bands. Such a search misses a lower form in about 4% of cases. r²SCAN relaxed that start, and moved the light atom (N#1) by ±0.02 Å along three axes. The other force constants began as the perfect supercell's in r²SCAN, with guessed springs for new bonds. Those that a local mode needs were then calculated, by further moves along it, until at least 95% of it lay along calculated moves. That analysis is by our own code. To compare methods, the screened hybrid HSE06 and the GGAs PBEsol and RPBE were each set to relax the defect in that cell, and to move it there along the highest of those modes, up to three (only the highest of a degenerate set), allowing for a small change in their shape. All keep that one lattice. Each method's own would change its values. There is no dispersion term, spin–orbit coupling, temperature or zero-point expansion of the lattice.", "lab_check": "For modes of heavier atoms, r²SCAN passed a check against 45 measured lines in semiconductors, with none in an oxide. It found no mode for one. Its harmonic values of the rest were 2.0% off on average and 9% at worst, and its changes between defects in one host were 8% off, with the right sign in 269 of the 270 that were over 3%. HSE06 was about 2% off, and PBEsol and RPBE 3 to 4% too low. Over both H and heavier atoms, 45 isotope shifts were 4.6% off. Most of the measured lines were read in abstracts, reviews and tables, and no mode in a gap of the host's bands was among them.", "known_error": "In 95 defects in oxides, nitrides and other crystals with wide gaps, a cell of about twice this size changed local modes by 0.5% on average and 2.6% at most, but for one that relaxed otherwise. A 2×2×2 k-mesh changed those of about 120 defects by 0.2% on average and 3% at most. Harder PAW files at 950 eV changed 115 defects' modes by 0.5% on average and 7% at most. Moving every atom changed three defects' by at most 0.2%. A mode near a band's edge can count as local in one cell and not in another, and one can be missed if it's weakly localised, above all in a gap, or if it lies mostly on a displaced neighbour. Under 1,000 cm⁻¹ HSE06's values, which come from its forces, are now and then rough. ", "definitions": "A local mode here lies outside the perfect crystal's phonon bands (over 1% above their top, or in a gap and 2.5% clear of them), and has at least 30% of its kinetic energy on the light atoms and their neighbours. The defect's other atoms may have modes of their own, which are given apart, and only where they were calculated and lie over 2% above the bands. The point group is that of the atoms within about 3 Å of the defect, to 0.05 Å. Modes that it makes degenerate are given as one, at their mean, since the cell's shape and its k-points can split them, and can lower the point group too. Wavenumbers are harmonic unless they're called anharmonic, and are for each element's commonest isotope. Whether a mode shows in infrared absorption or Raman scattering isn't calculated. A light atom's force constants and own wavenumbers are with every other atom held, along its three principal axes, and aren't lines of a spectrum. Its quartiles are those of the wavenumbers among which its kinetic energy along that axis is shared once all atoms move. Inside the host's bands these are rough, since they rest mostly on the perfect crystal's force constants, and are no sharp lines. A small v is a vacancy.", "structure_in_r²SCAN": {"shape": "One Al lies between the sites, with 4 O at 1.70 to 1.81 Å. One N lies between the sites, with 1 O at 1.16 Å. A 4-fold site of Si is empty, 1.79 Å from the Al and 1.19 Å from the N. A 3-fold site of O is empty, 2.98 Å from the Al and 1.24 Å from the N. The two empty sites are 1.62 Å apart. Those two atoms are 2.98 Å apart.", "point_group": "C1", "atoms_Å": {"N#1": "0.000 0.000 0.000", "O#2": "-0.434 0.529 0.940", "Al#3": "2.037 2.166 0.135"}, "largest_force_left_eV/Å": 0.007}, "electrons_in_r²SCAN": {"net_spin_μB": 1, "moments_in_the_atoms'_spheres_μB": {"N#1": 0.54, "O#2": 0.19}, "least_gap_within_one_spin_at_the_k_point_eV": 1.47, "energies_of_other_net_spins_above_it_unrelaxed_eV": {"3 μB": 2.92}}, "top_of_the_host's_phonon_bands_in_r²SCAN": "1104 cm⁻¹, from the force constants of a perfect cell of 180 sites. Those lack the long-range field of the longest longitudinal optical waves, which may lie higher, or in a gap. Without that field a gap among the optical bands can also close, and a mode in it then isn't listed.", "local_modes": [{"r²SCAN_wavenumber_cm⁻¹": 1810, "degeneracy": 1, "lies": "64% above the host's phonon bands", "motion": "It mainly stretches O#2–N#1.", "shares_of_its_kinetic_energy": {"N#1": 0.54, "O#2": 0.46}, "moves_for_a_longest_of_1": {"N#1": "0.38 -0.45 -0.81", "O#2": "-0.32 0.39 0.70"}, "changes_of_bonds_with_those_moves": {"N#1–O#2": 1.86}, "direction_of_N#1's_move": "36° from the c axis", "isotopes_in_r²SCAN": [{"change": "¹⁵N in place of ¹⁴N at N#1", "wavenumber_cm⁻¹": 1777, "shift_cm⁻¹": -32.9}, {"change": "¹⁸O in place of ¹⁶O at O#2", "wavenumber_cm⁻¹": 1764, "shift_cm⁻¹": -46.7}], "by_method_cm⁻¹": {"r²SCAN": 1810, "HSE06": 1953, "PBEsol": 1766, "RPBE": 1755}, "methods'_range_as_%_of_their_mean": 10.9}], "light_atoms_in_r²SCAN": [{"atom": "N#1", "neighbours_Å": {"O#2": 1.163}, "principal_axes": [{"axis": "-0.38 0.45 0.81", "force_constant_eV/Å²": 92.2, "own_wavenumber_cm⁻¹": 1338, "quartiles_cm⁻¹": [170, 1810, 1810]}, {"axis": "0.89 -0.06 0.45", "force_constant_eV/Å²": 3.47, "own_wavenumber_cm⁻¹": 260, "quartiles_cm⁻¹": [240, 260, 280]}, {"axis": "-0.25 -0.89 0.38", "force_constant_eV/Å²": 2.17, "own_wavenumber_cm⁻¹": 205, "quartiles_cm⁻¹": [70, 170, 240]}]}], "bonds_by_method_Å": {"N#1–O#2": {"r²SCAN": 1.163, "HSE06": 1.149, "PBEsol": 1.171, "RPBE": 1.174}}, "host_crystal": {"primitive_cell_Å": ["3.3114 3.3114 2.9940", "-3.3114 -3.3114 2.9940", "3.3114 -3.3114 -2.9940"], "supercell_matrices": {"96 sites": [[2, 0, 0], [0, 2, 0], [0, 0, 2]]}}, "run_times": ["r²SCAN relaxation, force constants and local modes, in VASP, in the small cell (96 atoms): 5,482 s on 16 vCPUs (Intel Xeon).", "HSE06 relaxation and displacements, in VASP, in the small cell (96 atoms): 8,303 s on 32 vCPUs (AMD EPYC).", "PBEsol relaxation and displacements, in VASP, in the small cell (96 atoms): 1,076 s on 16 vCPUs (AMD EPYC).", "RPBE relaxation and displacements, in VASP, in the small cell (96 atoms): 2,361 s on 16 vCPUs (AMD EPYC).", "r²SCAN single point at another spin, in VASP, in the small cell (96 atoms): 604 s on 16 vCPUs (AMD EPYC)."]}